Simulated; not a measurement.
{"series": "Adsorption of TiCl4 on H-ended (100) faces, beyond DFT", "what_changes": "the semiconductor", "about": "These values are gathered from the members' own records, and the series may have further members that aren't given here. A pair of members is compared in the methods that have both. The methods disagree on it if two put it in opposite orders, each by more than any stated margin, and it's otherwise too close to tell if one is within that margin. Signs are counted likewise. A percentage is null where the mean size is within the margin. Agreement between methods doesn't show that they're right.", "quantities": [{"quantity": "adsorption energy, in eV", "methods_and_checks": ["Plane-wave PAW DFT, with one adsorbate in a periodic slab's cell. A learned potential proposed the poses, r²SCAN+rVV10 relaxed the best, and the other functionals took its lowest structure, which they relaxed again on metals and left as it was elsewhere, so another form may be lower in them. Each value is for the lowest structure found in which the adsorbate stays whole, counted from the clean slab and the free adsorbate, and is negative for binding. A member that reacted in every start, or in effect in its lowest structure, is missing. Reactions weren't searched for and no barrier was calculated, so a member with no remark on a lower product may be only metastable too. Members can also differ in their cell, as each one's coverage shows, and unlike surfaces in their slab's thickness and in how fully they're ended. The methods beyond DFT are single points on r²SCAN+rVV10's structures. The RPA takes the whole slab and PBEsol's orbitals, and rSE adds renormalised single excitations. A CCSD(T)-corrected value is RPA+rSE's on the slab, or failing that r²SCAN+rVV10's, plus CCSD(T)'s difference from it on a capped cluster."], "members": [{"member": "Si₀.₅Ge₀.₅(100)-(2×1), with one H on each dimer atom", "note": "0.8 per nm²; no bond to the surface; in r²SCAN+rVV10 its class is unchecked against measurements; in RPA+rSE its class is unchecked against measurements", "RPA+rSE": -0.54, "RPA": -0.34, "r²SCAN+rVV10": -0.4, "rev-vdW-DF2": -0.35, "RPBE-D3": -0.45, "HSE06-D3": -0.61, "ωB97M-V": -0.5}, {"member": "Ge(100)-(2×1), with one H on each dimer atom", "note": "0.8 per nm²; no bond to the surface; in r²SCAN+rVV10 its class is unchecked against measurements; in RPA+rSE its class is unchecked against measurements", "RPA+rSE": -0.59, "RPA": -0.37, "r²SCAN+rVV10": -0.43, "rev-vdW-DF2": -0.36, "RPBE-D3": -0.48, "HSE06-D3": -0.64, "ωB97M-V": -0.53}], "agreement": {"margin": 0.05, "all methods": {"on_each_member's_sign": {"agree": 2, "disagree": 0}, "on_each_pair's_order": {"agree": 0, "disagree": 0, "too_close_to_tell": 1}}, "RPA against RPA+rSE": {"on_each_member's_sign": {"agree": 2, "disagree": 0}, "on_each_pair's_order": {"agree": 0, "disagree": 0, "too_close_to_tell": 1}, "mean_difference": 0.21, "mean_absolute_difference_as_percent_of_the_mean_size": 37.2, "mean_absolute_difference_in_changes_between_members_as_percent_of_their_mean_size": null}, "r²SCAN+rVV10 against RPA+rSE": {"on_each_member's_sign": {"agree": 2, "disagree": 0}, "on_each_pair's_order": {"agree": 0, "disagree": 0, "too_close_to_tell": 1}, "mean_difference": 0.15, "mean_absolute_difference_as_percent_of_the_mean_size": 26.5, "mean_absolute_difference_in_changes_between_members_as_percent_of_their_mean_size": null}, "rev-vdW-DF2 against RPA+rSE": {"on_each_member's_sign": {"agree": 2, "disagree": 0}, "on_each_pair's_order": {"agree": 0, "disagree": 0, "too_close_to_tell": 1}, "mean_difference": 0.21, "mean_absolute_difference_as_percent_of_the_mean_size": 37.2, "mean_absolute_difference_in_changes_between_members_as_percent_of_their_mean_size": null}, "RPBE-D3 against RPA+rSE": {"on_each_member's_sign": {"agree": 2, "disagree": 0}, "on_each_pair's_order": {"agree": 0, "disagree": 0, "too_close_to_tell": 1}, "mean_difference": 0.1, "mean_absolute_difference_as_percent_of_the_mean_size": 17.7, "mean_absolute_difference_in_changes_between_members_as_percent_of_their_mean_size": null}, "HSE06-D3 against RPA+rSE": {"on_each_member's_sign": {"agree": 2, "disagree": 0}, "on_each_pair's_order": {"agree": 0, "disagree": 0, "too_close_to_tell": 1}, "mean_difference": -0.06, "mean_absolute_difference_as_percent_of_the_mean_size": 10.6, "mean_absolute_difference_in_changes_between_members_as_percent_of_their_mean_size": null}, "ωB97M-V against RPA+rSE": {"on_each_member's_sign": {"agree": 2, "disagree": 0}, "on_each_pair's_order": {"agree": 0, "disagree": 0, "too_close_to_tell": 1}, "mean_difference": 0.05, "mean_absolute_difference_as_percent_of_the_mean_size": 8.8, "mean_absolute_difference_in_changes_between_members_as_percent_of_their_mean_size": null}}}]}